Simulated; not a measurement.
{"series": "Adsorption of single atoms on diamond(100)-(2×1), with one H on each dimer atom", "what_changes": "the element", "about": "These values are gathered from the members' own records, and the series may have further members that aren't given here. A pair of members is compared in the methods that have both. The methods disagree on it if two put it in opposite orders, each by more than any stated margin, and it's otherwise too close to tell if one is within that margin. Signs are counted likewise. A percentage is null where the mean size is within the margin. Agreement between methods doesn't show that they're right.", "quantities": [{"quantity": "adsorption energy, in eV", "methods_and_checks": ["Plane-wave PAW DFT, with one adsorbate in a periodic slab's cell. A learned potential proposed the poses, r²SCAN+rVV10 relaxed the best, and the other functionals took its lowest structure, which they relaxed again on metals and left as it was elsewhere, so another form may be lower in them. Each value is for the lowest structure found in which the adsorbate stays whole, counted from the clean slab and the free adsorbate, and is negative for binding. A member that reacted in every start, or in effect in its lowest structure, is missing. Reactions weren't searched for and no barrier was calculated, so a member with no remark on a lower product may be only metastable too. Members can also differ in their cell, as each one's coverage shows, and unlike surfaces in their slab's thickness and in how fully they're ended."], "members": [{"member": "H", "note": "1.0 per nm²; H bonded to the surface's C at 1.09 Å, with 1 C–C bond of the slab opened; its class is unchecked against measurements", "r²SCAN+rVV10": -0.85, "rev-vdW-DF2": -0.71, "RPBE-D3": -0.68, "HSE06-D3": -0.65, "ωB97M-V": -0.6}, {"member": "N", "note": "1.0 per nm²; no bond to the surface; the search also met a lower product of a reaction, at -3.02 eV in r²SCAN+rVV10; its class is unchecked against measurements", "r²SCAN+rVV10": -0.09, "rev-vdW-DF2": -0.11, "RPBE-D3": -0.11, "HSE06-D3": -0.08, "ωB97M-V": -0.09}, {"member": "Cl", "note": "1.0 per nm²; Cl partly bonded to the surface's H at 1.94 Å; its class is unchecked against measurements; its own record has a doubt", "r²SCAN+rVV10": -0.94, "rev-vdW-DF2": -1.03, "RPBE-D3": -0.99, "HSE06-D3": -0.67}], "agreement": {"margin": 0.05, "all methods": {"on_each_member's_sign": {"agree": 3, "disagree": 0}, "on_each_pair's_order": {"agree": 2, "disagree": 0, "too_close_to_tell": 1}}, "rev-vdW-DF2 against r²SCAN+rVV10": {"on_each_member's_sign": {"agree": 3, "disagree": 0}, "on_each_pair's_order": {"agree": 3, "disagree": 0}, "mean_difference": 0.01, "mean_absolute_difference_as_percent_of_the_mean_size": 13.3, "mean_absolute_difference_in_changes_between_members_as_percent_of_their_mean_size": 27.1}, "RPBE-D3 against r²SCAN+rVV10": {"on_each_member's_sign": {"agree": 3, "disagree": 0}, "on_each_pair's_order": {"agree": 3, "disagree": 0}, "mean_difference": 0.0333, "mean_absolute_difference_as_percent_of_the_mean_size": 12.8, "mean_absolute_difference_in_changes_between_members_as_percent_of_their_mean_size": 25.9}, "HSE06-D3 against r²SCAN+rVV10": {"on_each_member's_sign": {"agree": 3, "disagree": 0}, "on_each_pair's_order": {"agree": 2, "disagree": 0, "too_close_to_tell": 1}, "mean_difference": 0.16, "mean_absolute_difference_as_percent_of_the_mean_size": 25.5, "mean_absolute_difference_in_changes_between_members_as_percent_of_their_mean_size": 30.6}, "ωB97M-V against r²SCAN+rVV10": {"on_each_member's_sign": {"agree": 2, "disagree": 0}, "on_each_pair's_order": {"agree": 1, "disagree": 0}, "mean_difference": 0.125, "mean_absolute_difference_as_percent_of_the_mean_size": 26.6, "mean_absolute_difference_in_changes_between_members_as_percent_of_their_mean_size": 32.9}}}]}